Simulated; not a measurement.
{"material": "P-3m1 La₂O₃(0001) on P6₃/mmc YSF(0001)", "family": "junctions of semiconductors and insulators", "design": {"substrate": "YSF", "film": "La2O3", "fit": 1}, "method": "One abrupt interface between two stoichiometric slabs in vacuum, at 0 K, with the film strained to the substrate. Indices are on the axes of each space group's standard setting. Each crystal was relaxed beforehand in r²SCAN+rVV10 in VASP. The learned potential PET-MAD ranked its faces and endings, and with D3 chose the arrangement, and but for magnetic metals and some other magnets set the film's thinning and inner displacements and each slab's far face, which DFT holds as they are. r²SCAN+rVV10 in our DFT code (PAW, 480 eV, dipole correction) relaxed up to 6 Å on each side of the interface, and the same atoms of each slab alone, for up to three pairs of endings. The values are those of the pair with the highest work of separation less the cost of its two cuts, which is the potential's less what the bare slabs gain in DFT. Band edges are those of the unstrained bulk crystals in HSE06, plus any spin–orbit shift from r²SCAN in VASP, lined up by the atoms' potentials in each slab's middle, and followed to the interface along any field there.", "check_against_measurements": {"summary": "The valence offsets were compared with published measurements on 103 pairs, whatever face was measured, and the conduction offsets on 40, many of them derived from measured gaps. They were 0.91 and 0.93 eV off (root mean square). Half of the valence offsets were within 0.38 eV, but 19 missed by over 1 eV, and the worst by 3.9 eV. Sorted afterwards, those with a face that is said to be made neutral by a partly filled plane, or with a warning of a field, did no better than predicting no change, and those with a gap of over 6 eV were about 1.2 eV off. The work and the dipole are unchecked. About a fifth of the library was added after this comparison: most of its magnets, ordered alloys and semimetals, every crystal of over 24 atoms, and those with Pr, Nd or a noble gas.", "properties": {"valence offset": {"bar": "missed, with a mean error in a change of 0.92 eV, against a bar of 0.35 and 1.76 for predicting no change", "least_change_taken_as_resolved": "0.95 eV"}, "conduction offset": {"bar": "missed, with a mean error in a change of 0.70 eV, against a bar of 0.35 and 1.42 for predicting no change", "least_change_taken_as_resolved": "0.95 eV"}}}, "warnings": ["Nothing tests how far the two crystals would react in time, or whether this interface could be grown. Other faces, endings or oxygen contents can give very different values."], "caution": "Some of these results are doubtful; see the notes after them.", "substrate": {"formula": "YSF", "space_group": "P6_3/mmc", "lattice_lengths_A": [4.027, 4.027, 16.708], "face": "(0001)", "cells_in_the_ending": 2, "outer_planes_before_relaxing": "YF₂, S₂ at 2.7 Å", "on_the_relaxed_bare_face": "each element's outermost atom lies at a depth of 0.0 Å for F, 0.9 Å for Y and 2.8 Å for S", "hse06_gap_eV": 3.53, "r2scan_rvv10_gap_without_spin_orbit_coupling_eV": 2.94, "spin_orbit_coupling_included": true, "bare_ionisation_energy_eV": 7.39, "bare_electron_affinity_eV": 3.85}, "film": {"formula": "La2O3", "space_group": "P-3m1", "lattice_lengths_A": [3.924, 3.924, 6.077], "face": "(0001)", "cells_in_the_ending": 1, "outer_planes_before_relaxing": "O, La at 0.7 Å, O at 2.1 Å", "on_the_relaxed_bare_face": "each element's outermost atom lies at a depth of 0.0 Å for O and 0.6 Å for La", "note": "The lattice lengths are the unstrained crystal's, and the bare levels the strained film's.", "hse06_gap_eV": 5.27, "r2scan_rvv10_gap_without_spin_orbit_coupling_eV": 4.18, "spin_orbit_coupling_included": true, "bare_ionisation_energy_eV": 6.04, "bare_electron_affinity_eV": 0.77}, "fit": "2 cells of La₂O₃(0001) on 2 of YSF(0001), with [11-20] along [1-210], in 28.1 Å² and 66 atoms; the film is strained by +2.6% and +2.6% in the plane and −3.4% along its normal", "values": {"valence_offset_eV": -0.37, "conduction_offset_eV": 1.37, "work_of_separation_J_per_m2": 1.56, "shortest_distance_across_A": 2.14, "interface_dipole_eV": -1.71, "alignment": "straddling (type I), with the lower conduction edge in YSF and the higher valence edge in YSF"}, "standard_errors": {}, "definitions": {"valence_offset_eV": "The film's valence edge less the substrate's.", "conduction_offset_eV": "The film's conduction edge less the substrate's.", "work_of_separation_J_per_m2": "The energy to part the interface into two relaxed slabs, with the film still strained.", "shortest_distance_across_A": "The shortest distance between an atom of the substrate and one of the film.", "interface_dipole_eV": "How far joining raises the film's levels against the substrate's, from where a common vacuum level puts them."}, "search": ["the learned potential PET-MAD, with D3's dispersion, relaxed 32 placings, and has a work of separation of 1.68 J/m² for this one", "YSF(0001) is made neutral by a partly filled outer plane, and ends, before relaxing and in 2 cells of its face, in YF₂, S₂ at 2.7 Å", "La₂O₃ ends, before relaxing and in one cell of its face, in O, La at 0.7 Å, O at 2.1 Å"], "other_endings": [], "bonding": "shortest distance across 2.14 Å (O–Y, the film's atom first); contacts within 1.17 times their covalent radii and 0.7 Å of both atoms' shortest: O–Y 3.6 per nm² at 2.14 Å, La–F 7.1 per nm² at 2.38–2.63 Å", "structure": {"cell_A": [[2.013, 3.487, 0.0], [-6.04, 3.487, 0.0], [0.0, 0.0, 56.0]], "symbols": "F Y F S S Y Y S S Y F F Y F F S S Y Y S S Y F F Y F F S S Y Y S S Y F F O La O La O O La O La O O La O La O O La O La O O La O La O O La O La O", "substrate_atoms": 36, "positions_from_the_learned_potential_A": [[-0.24, 0.14, 6.71], [-4.26, 4.78, 7.01], [-4.24, 2.47, 6.64], [0.03, 4.63, 9.58], [-4.04, 4.66, 9.52], [1.96, 3.52, 11.04], [-1.96, 3.45, 10.95], [0.0, 2.32, 12.44], [-2.01, 5.81, 12.44], [0.0, 2.32, 15.17], [0.0, 0.0, 15.17], [-2.01, 1.16, 15.17], [-2.01, 5.81, 15.17], [-2.01, 3.49, 15.17], [-4.03, 4.65, 15.17], [0.0, 2.32, 17.91], [-2.01, 5.81, 17.91], [0.0, 0.0, 19.35], [-2.01, 3.49, 19.35], [-2.01, 1.16, 20.79], [-4.03, 4.65, 20.79], [-2.01, 1.16, 23.53], [0.0, 0.0, 23.53], [0.0, 2.32, 23.53], [-4.03, 4.65, 23.53], [-2.01, 3.49, 23.53], [-2.01, 5.81, 23.53], [-2.08, 1.21, 26.31], [-3.97, 4.63, 26.27], [-0.02, 0.02, 27.62], [-1.99, 3.49, 27.81], [0.06, 2.3, 29.15], [-4.12, 2.39, 29.26], [-4.18, 4.74, 31.09], [-2.41, 3.74, 31.86], [-5.97, 3.45, 31.52], [-0.33, 0.19, 49.36], [-4.36, 4.84, 48.8], [-4.35, 2.53, 47.32], [-0.33, 0.19, 45.9], [-4.36, 4.85, 45.26], [-0.33, 0.2, 43.5], [-4.35, 4.85, 42.89], [-4.36, 2.52, 41.45], [-0.33, 0.2, 40.02], [-4.36, 4.85, 39.4], [-0.35, 0.22, 37.72], [-4.41, 4.88, 37.0], [-4.77, 2.77, 35.4], [-0.42, 0.25, 34.07], [-4.46, 4.91, 33.21], [-2.35, 3.68, 49.36], [-0.34, 4.84, 48.8], [-0.32, 2.53, 47.32], [-2.34, 3.68, 45.9], [-2.34, 1.36, 45.26], [-2.34, 3.69, 43.5], [-2.34, 1.36, 42.89], [-0.33, 2.52, 41.45], [-2.34, 3.69, 40.02], [-2.34, 1.36, 39.4], [-2.3, 3.66, 37.42], [-2.24, 1.3, 36.94], [-0.04, 2.37, 35.62], [-2.53, 3.8, 34.21], [-2.49, 1.45, 34.29]], "relaxed_positions_A": [[-0.24, 0.14, 6.71], [-4.26, 4.78, 7.01], [-4.24, 2.47, 6.64], [0.03, 4.63, 9.58], [-4.04, 4.66, 9.52], [1.96, 3.52, 11.04], [-1.96, 3.45, 10.95], [0.0, 2.32, 12.44], [-2.01, 5.81, 12.44], [0.0, 2.32, 15.17], [0.0, 0.0, 15.17], [-2.01, 1.16, 15.17], [-2.01, 5.81, 15.17], [-2.01, 3.49, 15.17], [-4.03, 4.65, 15.17], [0.0, 2.32, 17.91], [-2.01, 5.81, 17.91], [0.0, 0.0, 19.35], [-2.01, 3.49, 19.35], [-2.01, 1.16, 20.79], [-4.03, 4.65, 20.79], [-2.01, 1.16, 23.53], [0.0, 0.0, 23.53], [0.0, 2.32, 23.53], [-4.03, 4.65, 23.53], [-2.01, 3.49, 23.53], [-2.01, 5.81, 23.53], [-2.08, 1.21, 26.29], [-3.97, 4.62, 26.25], [-0.02, 0.02, 27.6], [-1.99, 3.48, 27.8], [0.06, 2.29, 29.12], [-4.12, 2.38, 29.23], [-4.18, 4.75, 31.08], [-2.42, 3.73, 31.79], [-5.96, 3.45, 31.49], [-0.34, 0.2, 49.35], [-4.37, 4.84, 48.79], [-4.36, 2.53, 47.31], [-0.34, 0.2, 45.88], [-4.36, 4.85, 45.25], [-0.34, 0.2, 43.49], [-4.36, 4.85, 42.87], [-4.36, 2.53, 41.44], [-0.34, 0.2, 40.01], [-4.36, 4.85, 39.39], [-0.37, 0.22, 37.69], [-4.41, 4.88, 36.99], [-4.73, 2.73, 35.41], [-0.4, 0.23, 34.07], [-4.43, 4.89, 33.2], [-2.35, 3.69, 49.35], [-0.34, 4.84, 48.79], [-0.33, 2.53, 47.31], [-2.35, 3.69, 45.88], [-2.35, 1.37, 45.25], [-2.35, 3.69, 43.49], [-2.35, 1.36, 42.87], [-0.34, 2.53, 41.44], [-2.35, 3.69, 40.01], [-2.35, 1.36, 39.39], [-2.31, 3.67, 37.42], [-2.27, 1.32, 36.93], [-0.07, 2.37, 35.57], [-2.48, 3.76, 34.17], [-2.46, 1.43, 34.18]], "largest_force_eV_per_A": 0.039}, "notes_on_the_results": {"warnings": ["YSF's bare levels, and so the dipole, are those of its partly filled plane, and may be far from a real surface's. So may the line-up, where the crystals hardly bond.", "The joined cell has rearranged, moving an atom of Y in YSF by 2.6 Å, and another search could end elsewhere.", "Alone, the slab of YSF has rearranged, moving an atom of Y by 2.5 Å, much as in the joined cell. Its bare levels are that slab's, and the work is measured against it."]}, "run_times": ["structure search with the learned potential PET-MAD and D3 (66 atoms): 127 s on 16 vCPUs (AMD EPYC).", "r²SCAN+rVV10 potentials and edges of a bulk crystal in our DFT code, 2 runs (5 to 12 atoms): 6 to 7 s each on 16 vCPUs (AMD EPYC).", "HSE06 band edges of a bulk crystal in our DFT code, 2 runs (5 to 12 atoms): 7 to 9 s each on 16 vCPUs (AMD EPYC).", "r²SCAN+rVV10 relaxation of a slab in our DFT code, 3 runs (30 to 66 atoms): 40 to 204 s each on 16 vCPUs (Intel Xeon).", "r²SCAN+rVV10 single point of a slab in our DFT code, 3 runs (30 to 66 atoms): 23 to 114 s each on 16 vCPUs (AMD EPYC, Intel Xeon)."]}